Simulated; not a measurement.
{"series": "Thermal ALD from MoCl4 and SiH2I2", "what_changes": "the film or its face", "about": "These values are gathered from the members' own records, and the series may have further members that aren't given here. A pair of members is compared in the methods that have both. The methods disagree on it if two put it in opposite orders, each by more than any stated margin, and it's otherwise too close to tell if one is within that margin. Signs are counted likewise. A percentage is null where the mean size is within the margin. Agreement between methods doesn't show that they're right.", "quantities": [{"quantity": "the lowest temperature at which the film grows, limited or not, in K", "methods_and_checks": ["Our own mean-field simulations of thermal ALD on one face of the film, every 25 °C from 50 to 650 °C, with rate constants from plane-wave DFT: rev-vdW-DF2's structures and vibrations, and each functional's single points. Doses are 10 Pa of the precursor for 2 s and 100 Pa of each co-reactant for 10 s. optB88-vdW is close kin to rev-vdW-DF2, and RPBE has no dispersion, which can give a molecule a false barrier to landing. The model has only the film's own surface and buries free carbon only where a quantity says so, so it can miss the decomposition that ends a real window. It assumes that by-products never return, so that an uphill cycle can run, that a dose of Si or B limits itself, and that just one layer of a compound film can react in a cycle, and mixes freely. It also assumes that H and a co-reactant's own species don't crowd the precursor's, though in DFT's layers they do. Many windows rest on that, so a note gives rev-vdW-DF2's value with shared crowding where it differs. Each cycle has its own list of steps, whose choice can change a carbon-bearing precursor's growth hundreds of times, and decide whether there is any. A full layer can jam, since a step's products need their whole size in it, which can give a false lack of growth. Growth can be very sensitive to those sizes: making one residue 7% smaller cut one cycle's a hundredfold, and giving fragments that differ only in H their own sizes, in place of one, moved some onsets by over 200 K, in several functionals alike. Growth counts as the film's where it's near its composition, the precursor doesn't go on depositing with its residues, and no one foreign solid stays favoured, with over one atom a nm² of its foreign elements on the face, through all the doses (in unlimited growth, the precursor's) of the last cycle, or of most of the last ones where they swing. One usually is after some dose, so a real film may be impure. Growth doesn't count as self-limited where a longer dose of the precursor, or of a co-reactant with Al or Zn, was found to raise the deposit steeply, to several layers. All four functionals put every checked deposition from a halide, a carbonyl or RuO4 too far uphill, by about half of its enthalpy's mean size, so a lack of growth, or etching, may be false even where they agree. This model missed our pass mark against published processes (70% of each outcome right, and temperatures within 50 K, better than guessing their median and 75% in order). So did an earlier version, whose cases guided its changes. It ran at its own doses, on flat faces, and is fitted to no case, but wasn't built blind to any. Growth counted, self-limited or not, at any temperature that the paper tried, unless one foreign solid stayed favoured. The figures are rev-vdW-DF2's. Its new cases are too few for a pass. Of 6 processes that grew the metal, it grew it in 3, but all of those are just old cases with one more dose. In 6 that grew an oxide or a nitride, it grew no metal, but nothing else either. For 7 precursors, its temperatures of decomposition were a mean 219 K from the published ones (42% of the absolute temperature; +162 K with its sign), or 120 K (23%; +40 K) if their carbon can become graphite, against 85 K for guessing their median. Many of the published ones are only upper bounds, and one is disputed. On the old cases, which are no test of the changes, it grew the metal in 19 of the 24 that did (RPBE in 4, and rev-vdW-DF2 in 2 if every adsorbate crowds every other), and wrongly in 3 of the 11 that didn't. It was off by 78 K (16%; +58 K) in 18 lowest reported temperatures of growth, against 47 K for guessing, and by 267 K (50%; +255 K) in 8 of decomposition, or 126 K (24%; +37 K) with graphite, against 86 K. Temperatures outside 50 to 650 °C count as those ends, and without graphite 9 of the 15 precursors didn't decompose below 650 °C. Most of the processes that grew the metal burn the ligands of Ru, Rh or Ir, and none confirms the model's growth from a chloride, or of a silicide or an aluminide. The model also missed our pass mark on published processes for Co, Cu, Ni, Pt, W and four nitrides, with no silicide or aluminide among them. They were listed beforehand, but the model was then changed after runs on closely related cycles, and a few weren't calculated. In rev-vdW-DF2 it grew the metal in 13 of 15 that did (7 if every adsorbate crowds every other, and 4 in RPBE), though two of those were only a Cu precursor's own decomposition. The count stayed at 13 until more of nitrogen's steps were added, which made it 14, but that came after these results had been seen, so the gain is no test. It grew the metal in just 2 of 12 more that had been set aside as poorer tests. It grew a conducting nitride in 2 of 10 that did, and only from 450 °C. Of 28 that gave an oxide, another nitride or nothing, it wrongly grew the conductor in 11 (4 with that crowding), and nothing in 14. With O₂ or O₃ as the only co-reactant, all 12 processes of Co, Cu, Ni and W really gave oxides, but it gave the metal in 7. It was off by a mean 122 K (23% of the absolute temperature; +89 K with its sign) in 11 lowest reported temperatures of growth, most of all on the nitrides, against 79 K for guessing their median. In 11 temperatures of decomposition, many only bounds and none on Cu or Ni, it was off by 264 K (51%; +264 K), or 135 K (26%; +84 K) with graphite, against 66 K. Those figures count as 650 °C the 2 that didn't grow below that, and the 7 that didn't decompose (1 with graphite)."], "members": [{"member": "Mo₃Si(110)", "note": "None up to 923 K in rev-vdW-DF2, r²SCAN+rVV10, optB88-vdW and RPBE. In rev-vdW-DF2 at 175 to 400 °C a dose converts or removes nearly all of the main solid in the one layer within reach, so with a deeper reach it might go on."}, {"member": "Mo₅Si₃(110)", "note": "None up to 923 K in rev-vdW-DF2, r²SCAN+rVV10, optB88-vdW and RPBE. MoCl3 leaves as fast as its vapour pressure in the model allows at 350 to 400 °C in rev-vdW-DF2; 350 to 425 °C in r²SCAN+rVV10; 375 to 425 °C in optB88-vdW. That rate is an upper bound, and the pressure can be several powers of ten off, so any etching, onset or end of growth there is unsure."}, {"member": "hexagonal MoSi₂(10-11)", "note": "None up to 923 K in RPBE. With shared crowding, 673 K. At 375 °C rev-vdW-DF2 favours solid MoCl2 after MoCl4, by 0.07 eV an atom. The model keeps such atoms on top, for another dose to remove, so a real film may be less pure, or that solid. Near or below the simulated amounts of Cl* and I*, DFT's layers rebuild the face or react, so their saturation is unsure, and a real face may go on reacting.", "rev-vdW-DF2": 623.0, "r²SCAN+rVV10": 698.0, "optB88-vdW": 623.0}, {"member": "tetragonal MoSi₂(110)", "note": "With shared crowding, 523 K. MoCl3 leaves as fast as its vapour pressure in the model allows at 350 °C in rev-vdW-DF2; 350 to 450 °C in r²SCAN+rVV10. That rate is an upper bound, and the pressure can be several powers of ten off, so any etching, onset or end of growth there is unsure.", "rev-vdW-DF2": 448.0, "r²SCAN+rVV10": 548.0, "optB88-vdW": 423.0, "RPBE": 423.0}, {"member": "tetragonal MoSi₂(112)", "note": "None up to 923 K in RPBE. With shared crowding, 823 K. Up to 400 °C the film is etched as MoCl3 in only some functionals (375 to 400 °C in RPBE), so that may be their error. At 375 °C that gas's vapour pressure is about 1e-4 Pa in rev-vdW-DF2, 1e-5 Pa in r²SCAN+rVV10, 1e-5 Pa in optB88-vdW and 1e8 Pa in RPBE.", "rev-vdW-DF2": 798.0, "r²SCAN+rVV10": 848.0, "optB88-vdW": 773.0}], "agreement": {"margin": 25.0, "all methods but RPBE": {"on_each_member's_sign": {"agree": 3, "disagree": 0}, "on_each_pair's_order": {"agree": 3, "disagree": 0}}, "all methods": {"on_each_member's_sign": {"agree": 3, "disagree": 0}, "on_each_pair's_order": {"agree": 3, "disagree": 0}}, "r²SCAN+rVV10 against rev-vdW-DF2": {"on_each_member's_sign": {"agree": 3, "disagree": 0}, "on_each_pair's_order": {"agree": 3, "disagree": 0}, "mean_difference": 75.0, "mean_absolute_difference_as_percent_of_the_mean_size": 12.0, "mean_absolute_difference_in_changes_between_members_as_percent_of_their_mean_size": 14.3}, "optB88-vdW against rev-vdW-DF2": {"on_each_member's_sign": {"agree": 3, "disagree": 0}, "on_each_pair's_order": {"agree": 3, "disagree": 0}, "mean_difference": -16.7, "mean_absolute_difference_as_percent_of_the_mean_size": 2.7, "mean_absolute_difference_in_changes_between_members_as_percent_of_their_mean_size": 7.1}}}, {"quantity": "the width of the film's window of self-limited growth up to 400 °C, in K (25 for each temperature in it)", "methods_and_checks": ["Our own mean-field simulations of thermal ALD on one face of the film, every 25 °C from 50 to 650 °C, with rate constants from plane-wave DFT: rev-vdW-DF2's structures and vibrations, and each functional's single points. Doses are 10 Pa of the precursor for 2 s and 100 Pa of each co-reactant for 10 s. optB88-vdW is close kin to rev-vdW-DF2, and RPBE has no dispersion, which can give a molecule a false barrier to landing. The model has only the film's own surface and buries free carbon only where a quantity says so, so it can miss the decomposition that ends a real window. It assumes that by-products never return, so that an uphill cycle can run, that a dose of Si or B limits itself, and that just one layer of a compound film can react in a cycle, and mixes freely. It also assumes that H and a co-reactant's own species don't crowd the precursor's, though in DFT's layers they do. Many windows rest on that, so a note gives rev-vdW-DF2's value with shared crowding where it differs. Each cycle has its own list of steps, whose choice can change a carbon-bearing precursor's growth hundreds of times, and decide whether there is any. A full layer can jam, since a step's products need their whole size in it, which can give a false lack of growth. Growth can be very sensitive to those sizes: making one residue 7% smaller cut one cycle's a hundredfold, and giving fragments that differ only in H their own sizes, in place of one, moved some onsets by over 200 K, in several functionals alike. Growth counts as the film's where it's near its composition, the precursor doesn't go on depositing with its residues, and no one foreign solid stays favoured, with over one atom a nm² of its foreign elements on the face, through all the doses (in unlimited growth, the precursor's) of the last cycle, or of most of the last ones where they swing. One usually is after some dose, so a real film may be impure. Growth doesn't count as self-limited where a longer dose of the precursor, or of a co-reactant with Al or Zn, was found to raise the deposit steeply, to several layers. All four functionals put every checked deposition from a halide, a carbonyl or RuO4 too far uphill, by about half of its enthalpy's mean size, so a lack of growth, or etching, may be false even where they agree. This model missed our pass mark against published processes (70% of each outcome right, and temperatures within 50 K, better than guessing their median and 75% in order). So did an earlier version, whose cases guided its changes. It ran at its own doses, on flat faces, and is fitted to no case, but wasn't built blind to any. Growth counted, self-limited or not, at any temperature that the paper tried, unless one foreign solid stayed favoured. The figures are rev-vdW-DF2's. Its new cases are too few for a pass. Of 6 processes that grew the metal, it grew it in 3, but all of those are just old cases with one more dose. In 6 that grew an oxide or a nitride, it grew no metal, but nothing else either. For 7 precursors, its temperatures of decomposition were a mean 219 K from the published ones (42% of the absolute temperature; +162 K with its sign), or 120 K (23%; +40 K) if their carbon can become graphite, against 85 K for guessing their median. Many of the published ones are only upper bounds, and one is disputed. On the old cases, which are no test of the changes, it grew the metal in 19 of the 24 that did (RPBE in 4, and rev-vdW-DF2 in 2 if every adsorbate crowds every other), and wrongly in 3 of the 11 that didn't. It was off by 78 K (16%; +58 K) in 18 lowest reported temperatures of growth, against 47 K for guessing, and by 267 K (50%; +255 K) in 8 of decomposition, or 126 K (24%; +37 K) with graphite, against 86 K. Temperatures outside 50 to 650 °C count as those ends, and without graphite 9 of the 15 precursors didn't decompose below 650 °C. Most of the processes that grew the metal burn the ligands of Ru, Rh or Ir, and none confirms the model's growth from a chloride, or of a silicide or an aluminide. The model also missed our pass mark on published processes for Co, Cu, Ni, Pt, W and four nitrides, with no silicide or aluminide among them. They were listed beforehand, but the model was then changed after runs on closely related cycles, and a few weren't calculated. In rev-vdW-DF2 it grew the metal in 13 of 15 that did (7 if every adsorbate crowds every other, and 4 in RPBE), though two of those were only a Cu precursor's own decomposition. The count stayed at 13 until more of nitrogen's steps were added, which made it 14, but that came after these results had been seen, so the gain is no test. It grew the metal in just 2 of 12 more that had been set aside as poorer tests. It grew a conducting nitride in 2 of 10 that did, and only from 450 °C. Of 28 that gave an oxide, another nitride or nothing, it wrongly grew the conductor in 11 (4 with that crowding), and nothing in 14. With O₂ or O₃ as the only co-reactant, all 12 processes of Co, Cu, Ni and W really gave oxides, but it gave the metal in 7. It was off by a mean 122 K (23% of the absolute temperature; +89 K with its sign) in 11 lowest reported temperatures of growth, most of all on the nitrides, against 79 K for guessing their median. In 11 temperatures of decomposition, many only bounds and none on Cu or Ni, it was off by 264 K (51%; +264 K), or 135 K (26%; +84 K) with graphite, against 66 K. Those figures count as 650 °C the 2 that didn't grow below that, and the 7 that didn't decompose (1 with graphite)."], "members": [{"member": "Mo₃Si(110)", "note": "In rev-vdW-DF2 at 175 to 400 °C a dose converts or removes nearly all of the main solid in the one layer within reach, so with a deeper reach it might go on.", "rev-vdW-DF2": 0.0, "r²SCAN+rVV10": 0.0, "optB88-vdW": 0.0, "RPBE": 0.0}, {"member": "Mo₅Si₃(110)", "note": "MoCl3 leaves as fast as its vapour pressure in the model allows at 350 to 400 °C in rev-vdW-DF2; 350 to 425 °C in r²SCAN+rVV10; 375 to 425 °C in optB88-vdW. That rate is an upper bound, and the pressure can be several powers of ten off, so any etching, onset or end of growth there is unsure.", "rev-vdW-DF2": 0.0, "r²SCAN+rVV10": 0.0, "optB88-vdW": 0.0, "RPBE": 0.0}, {"member": "hexagonal MoSi₂(10-11)", "note": "With shared crowding, 25 K. At 375 °C rev-vdW-DF2 favours solid MoCl2 after MoCl4, by 0.07 eV an atom. The model keeps such atoms on top, for another dose to remove, so a real film may be less pure, or that solid. Near or below the simulated amounts of Cl* and I*, DFT's layers rebuild the face or react, so their saturation is unsure, and a real face may go on reacting.", "rev-vdW-DF2": 75.0, "r²SCAN+rVV10": 0.0, "optB88-vdW": 75.0, "RPBE": 0.0}, {"member": "tetragonal MoSi₂(110)", "note": "With shared crowding, 175 K. MoCl3 leaves as fast as its vapour pressure in the model allows at 350 °C in rev-vdW-DF2; 350 to 450 °C in r²SCAN+rVV10. That rate is an upper bound, and the pressure can be several powers of ten off, so any etching, onset or end of growth there is unsure."}, {"member": "tetragonal MoSi₂(112)", "note": "Up to 400 °C the film is etched as MoCl3 in only some functionals (375 to 400 °C in RPBE), so that may be their error. At 375 °C that gas's vapour pressure is about 1e-4 Pa in rev-vdW-DF2, 1e-5 Pa in r²SCAN+rVV10, 1e-5 Pa in optB88-vdW and 1e8 Pa in RPBE.", "rev-vdW-DF2": 0.0, "r²SCAN+rVV10": 0.0, "optB88-vdW": 0.0, "RPBE": 0.0}]}]}